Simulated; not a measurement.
{"formula": "AgSbF7", "space_group": "Pnma", "property": "Bader charges", "method": {"name": "r²SCAN, with Bader's analysis of the density", "program": "our DFT code", "known_error": "In our tests on over 100 crystals, our DFT code's and VASP's mean charges of an element differed by 0.01 e in the median, and by about 0.3 e at most, in perchlorates, where our DFT code's match a calculation with all the electrons."}, "notes": ["Sites are numbered by element in the order of the structure's list, and are given only where an element's atoms differ by 0.05 e or more.", "A Bader charge is not an oxidation state: in a salt it's usually smaller, and in an alloy it also counts how the atoms share the space.", "Our own script averages the atoms' charges, and gives any maximum of the density on a bond between two like atoms of a non-metal or metalloid to those atoms.", "The values leave out spin–orbit coupling.", "The remaining notes are on the crystal's structure and ground state.", "r²SCAN can choose the wrong magnetic order, or give one to a crystal that really has none."], "caution": "The crystal's structure or ground state is in some doubt; see the notes after the results.", "structure": {"cell": {"a": 7.728, "b": 7.217, "c": 10.279}, "sites": [["Ag", "4c", 0.1342, 0.25, 0.2431], ["Sb", "4c", 0.2967, 0.25, 0.5575], ["F", "4c", 0.0185, 0.25, 0.024], ["F", "4c", 0.0805, 0.25, 0.6371], ["F", "4c", 0.387, 0.25, 0.193], ["F", "8d", 0.1228, 0.5613, 0.171], ["F", "8d", 0.2231, 0.0708, 0.4324]], "relaxed_in": "r²SCAN", "starting_structure": "a guess, made by putting other elements into another crystal's structure, and relaxing or resizing it with learned potentials"}, "values": {"mean_charges_e": {"Ag": 1.37, "Sb": 3.4, "F": -0.68}, "charges_of_unlike_sites_e": {"F1": -0.71, "F2": -0.68, "F3": -0.58, "F4": -0.7, "F5": -0.7}, "mean_basin_volumes_Å3": {"Ag": 14.8, "Sb": 8.2, "F": 15.9}}, "ground_state": {"method": "r²SCAN", "program": "our DFT code", "energy_above_hull_meV_per_atom": 0, "magnetic_order": "antiferromagnetic"}, "notes_on_the_results": {"notes": ["The basins leave out 6% of the cell, where the density is under 0.001 electrons per bohr³.", "The remaining notes are on the crystal's structure and ground state.", "Without a U, the gap in r²SCAN of a compound with moments on an open d shell can be several times too narrow."]}, "run_times": {"this_property": ["Our DFT code, r²SCAN single point with Bader charges (36 atoms, 72 k-points, spin-polarised): 98 s on 16 vCPUs (AMD EPYC)."]}}